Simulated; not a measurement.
{"title": "Ordered monolayers of R–OH (R = octadecyl) on bare rutile TiO₂(110)", "method": "Plane-wave PAW DFT in VASP 6.6.1, at 0 K with no vibrations. rev-vdW-DF2 relaxed the structures, and r²SCAN+rVV10, optB88-vdW and BEEF-vdW are single points on those. The three vdW-DFs use VASP's recommended PAW datasets at 500 eV, and r²SCAN+rVV10 harder ones at 600 eV. The single points have real-space projectors, a dipole correction and on a metal a finer mesh of k-points than the relaxations. Smearing is Gaussian, of 0.15 eV on a metal and otherwise 0.03, and energies are extrapolated to none. At each density, rigid molecules with extended chains were packed from random starts, the learned potential PET-MAD-S with D3 relaxed and varied the best of those, and DFT relaxed the lowest few. The free molecule is the lowest of up to four conformers, with its chain extended. A second search on the potential began from the lowest arrangements of the heads and their protons that it had found with ethyl tails.", "known_errors": "This kind of calculation missed our marks against measured monolayers, each of which was compared at its measured density, or else at the one with the lowest energy per molecule. For 33 layers the change of work function was off by 0.5 to 0.6 eV (69 to 87%, by the functional), mostly too negative, which is about as poor as guessing one value. Only 8 of those were measured from a clean face, and there rev-vdW-DF2 was off by 0.4 eV (56%). The tilts of 22 were off by 23° (109%), mostly too large. The thicknesses of 13 were off by 18%, and the densities of 18 by 19%, both mostly too small. The energies are unchecked. A second, harder search of 55 random layers found a packing over 0.1 eV lower for 3 of them, by up to 0.3 eV (16%). It moved their changes of work function, which depend strongly on the packing, by about 0.14 eV (12%) on average, and by up to 1.6 eV. Finer k-points moved 16 layers' energies by at most 0.02 eV (0.3% on average). The layer is a perfect crystal with at most three molecules in its cell, on a flat face. So small a cell can space the heads unevenly, which overstates a layer's crowding. A real layer has disordered chains, domains and pinholes, and may rebuild the face, as thiolates do on Cu, Ag and Au by binding adatoms. The search started from the stated form of the head, with acidic protons free to move, so another form may be lower. No barrier to forming the layer, or to its falling apart, was calculated. The energies leave out the entropy that a gas loses on binding, and any solvent, so they don't by themselves say which density forms. ", "face": {"name": "bare rutile TiO₂(110)", "made": "The slab was cut from the bulk crystal, with 3 trilayers, of which the lowest is held. Its back has split water, which stands in for the crystal below. It keeps the lattice constants of r²SCAN+rVV10, and was relaxed again in each layer's own cell.", "caveat": "Binding on this face swings with the number of layers. On the bare slab, split water is bound about 0.1 eV (8%) more strongly than the mean for six and seven layers, and NH₃ within 2% of it. The slab's highest filled level lies in its lower half, about 0.3 eV inside the upper half's gap."}, "molecule": {"formula": "C₁₈H₃₈O", "smiles": "OCCCCCCCCCCCCCCCCCC", "R": "octadecyl"}, "equation": "R–OH → RO* + H*", "notation": "* marks what is on the face, and a negative energy is downhill from the clean face and the gas. The H* is on one of the face's anions. A tilt is from the face's normal, and the thickness runs from the clean face's highest atom to each molecule's highest, both other than H, and is averaged over the cell's molecules. The change of work function is that of the vacuum level over the face, against that under the slab. It leaves out band bending.", "layers": [{"molecules_per_nm²": 5.23, "area_per_molecule_Å²": 19.1, "molecules_in_the_cell": 2, "k_points": "3×3", "energy_of_the_equation_per_molecule_eV": {"rev-vdW-DF2": -2.3, "r²SCAN+rVV10": -2.36, "optB88-vdW": -2.97, "BEEF-vdW": -1.86}, "energy_per_area_in_rev-vdW-DF2_eV_per_nm²": -12.0, "change_of_work_function_eV": {"rev-vdW-DF2": -1.64, "r²SCAN+rVV10": -1.62, "optB88-vdW": -1.64, "BEEF-vdW": -1.57}, "tilt_of_each_tail_degrees": [17, 17], "thickness_Å": 23.0, "gauche_bonds_within_the_cell's_tails": 0, "each_molecule's_bonds_to_the_face_Å": ["none", "O–Ti 1.85"], "packings_relaxed_with_the_potential": 475, "DFT's_other_packings_above_it_eV_per_molecule": [0.05, 0.12], "notes_on_the_results": {"doubts": ["Not every molecule has a bond to the face, going by distances.", "Protons moved as it relaxed. In each cell the molecules have given 1 to the face, where by the equation they give 2. The values are of the relaxed structure."]}}, {"molecules_per_nm²": 3.49, "area_per_molecule_Å²": 28.7, "molecules_in_the_cell": 2, "k_points": "2×3", "energy_of_the_equation_per_molecule_eV": {"rev-vdW-DF2": -2.65, "r²SCAN+rVV10": -2.79, "optB88-vdW": -3.35, "BEEF-vdW": -1.95}, "energy_per_area_in_rev-vdW-DF2_eV_per_nm²": -9.3, "change_of_work_function_eV": {"rev-vdW-DF2": -1.69, "r²SCAN+rVV10": -1.69, "optB88-vdW": -1.69, "BEEF-vdW": -1.62}, "tilt_of_each_tail_degrees": [53, 54], "thickness_Å": 14.7, "gauche_bonds_within_the_cell's_tails": 0, "each_molecule's_bonds_to_the_face_Å": ["O–Ti 2.29", "O–Ti 1.87"], "packings_relaxed_with_the_potential": 476, "DFT's_other_packings_above_it_eV_per_molecule": [0.01, 0.01, 0.07], "notes_on_the_results": {"doubts": ["Protons moved as it relaxed. In each cell the molecules have given 1 to the face, where by the equation they give 2. The values are of the relaxed structure."]}}, {"molecules_per_nm²": 2.61, "area_per_molecule_Å²": 38.3, "molecules_in_the_cell": 1, "k_points": "3×3", "energy_of_the_equation_per_molecule_eV": {"rev-vdW-DF2": -2.55, "r²SCAN+rVV10": -2.71, "optB88-vdW": -3.24, "BEEF-vdW": -1.99}, "energy_per_area_in_rev-vdW-DF2_eV_per_nm²": -6.7, "change_of_work_function_eV": {"rev-vdW-DF2": -1.3, "r²SCAN+rVV10": -1.29, "optB88-vdW": -1.3, "BEEF-vdW": -1.23}, "tilt_of_each_tail_degrees": [63], "thickness_Å": 11.3, "gauche_bonds_within_the_cell's_tails": 0, "each_molecule's_bonds_to_the_face_Å": ["O–Ti 1.83"], "packings_relaxed_with_the_potential": 232, "DFT's_other_packings_above_it_eV_per_molecule": [0.01, 0.08]}], "between_the_densities": {"molecules_per_nm²_with_the_lowest_energy_per_molecule": {"rev-vdW-DF2": 3.49, "r²SCAN+rVV10": 3.49, "optB88-vdW": 3.49, "BEEF-vdW": 2.61}, "one_density_is_within_0.05_eV_of_the_lowest_in_every_method": true, "energy_of_each_added_molecule_eV": {"from 2.61 to 3.49 per nm²": {"rev-vdW-DF2": -3.0, "r²SCAN+rVV10": -3.1, "optB88-vdW": -3.7, "BEEF-vdW": -1.8}, "from 3.49 to 5.23 per nm²": {"rev-vdW-DF2": -1.6, "r²SCAN+rVV10": -1.5, "optB88-vdW": -2.2, "BEEF-vdW": -1.7}}, "note": "An added molecule's energy is a small difference between two layers, which magnifies their errors several times."}, "structure_of_one_layer": {"molecules_per_nm²": 3.49, "cell_Å": [[7.142, 5.23, 0.0], [-3.83, 5.23, 0.0], [0.0, 0.0, 54.0]], "atoms_Å": ["O 3.42 10.30 1.39 held", "H -3.14 5.73 1.00 held", "O -1.92 2.62 2.00 held", "H 4.75 8.48 1.43 held", "Ti 0.00 0.00 3.27 held", "Ti -0.72 3.49 3.27 held", "O 0.44 1.90 3.27 held", "O -1.89 5.08 3.27 held", "O -1.92 2.62 4.54 held", "O -3.79 5.23 5.32", "Ti -1.90 2.60 6.61", "Ti -2.65 6.07 6.65", "O -1.46 4.50 6.60", "O 0.04 2.44 6.56", "O -3.84 5.22 7.88", "O -1.89 2.56 8.55", "Ti -3.79 5.18 10.02", "Ti -0.74 3.37 9.87", "O 0.52 1.89 9.94", "O -1.86 5.06 9.81", "O -1.88 2.62 11.10", "O -1.35 6.81 1.39 held", "H -0.76 7.48 1.00 held", "O 0.47 4.36 2.00 held", "H -0.01 5.00 1.43 held", "Ti 2.38 1.74 3.27 held", "Ti 1.66 5.23 3.27 held", "O 2.82 3.64 3.27 held", "O 0.49 6.82 3.27 held", "O 0.47 4.36 4.54 held", "O -1.45 6.94 5.31", "Ti 0.49 4.34 6.68", "Ti -0.25 7.82 6.41", "O 0.93 6.25 6.57", "O 2.44 4.19 6.53", "O -1.40 6.99 7.88", "O 0.54 4.32 8.55", "Ti -1.39 6.92 9.74", "Ti 1.76 5.24 9.92", "O 2.87 3.59 10.03", "O 0.54 6.84 9.94", "O 0.41 4.40 11.18", "O 1.03 8.56 1.39 held", "H 1.62 9.22 1.00 held", "O 2.85 6.10 2.00 held", "H 2.37 6.74 1.43 held", "Ti 4.76 3.49 3.27 held", "Ti 4.04 6.97 3.27 held", "O 5.20 5.38 3.27 held", "O 2.87 8.56 3.27 held", "O 2.85 6.10 4.54 held", "O 0.97 8.71 5.29", "Ti 2.86 6.08 6.62", "Ti 2.19 9.62 6.53", "O 3.30 7.99 6.58", "O 4.80 5.93 6.54", "O 0.93 8.72 7.83", "O 2.87 6.05 8.57", "Ti 0.95 8.70 9.61", "Ti 4.06 6.94 10.04", "O 5.22 5.31 10.01", "O 2.84 8.53 9.95", "O 2.85 6.08 11.14", "O 2.49 1.25 11.99", "C 3.09 1.89 13.16", "C 2.64 3.32 13.38", "C 3.14 3.87 14.71", "C 2.84 5.36 14.89", "C 3.29 5.90 16.25", "C 3.03 7.39 16.43", "C 3.46 7.93 17.80", "C 3.22 9.43 17.97", "C 3.63 9.97 19.34", "C 3.39 11.47 19.49", "C 3.81 12.01 20.86", "C 3.56 13.51 21.02", "C 3.99 14.05 22.39", "C 3.72 15.55 22.57", "C 4.15 16.08 23.93", "C 3.86 17.56 24.13", "C 4.29 18.09 25.50", "C 3.95 19.57 25.70", "H 4.18 1.83 13.01", "H 2.84 1.26 14.04", "H 3.00 3.95 12.55", "H 1.54 3.37 13.33", "H 4.24 3.71 14.79", "H 2.70 3.30 15.55", "H 3.31 5.93 14.07", "H 1.75 5.52 14.78", "H 4.38 5.70 16.38", "H 2.79 5.34 17.06", "H 3.56 7.95 15.63", "H 1.95 7.60 16.28", "H 2.93 7.38 18.59", "H 4.54 7.71 17.95", "H 2.15 9.65 17.80", "H 3.77 9.98 17.18", "H 4.70 9.75 19.51", "H 3.08 9.42 20.13", "H 3.94 12.01 18.70", "H 2.32 11.69 19.32", "H 4.88 11.80 21.03", "H 3.27 11.46 21.65", "H 4.09 14.06 20.22", "H 2.48 13.72 20.87", "H 3.47 13.49 23.19", "H 5.07 13.85 22.53", "H 2.64 15.74 22.42", "H 4.24 16.11 21.77", "H 3.65 15.49 24.73", "H 5.24 15.90 24.07", "H 4.35 18.15 23.33", "H 2.77 17.74 24.00", "H 3.82 17.49 26.29", "H 5.38 17.94 25.61", "H 4.41 20.19 24.92", "H 4.30 19.94 26.68", "H 2.86 19.73 25.65", "O -3.67 5.23 11.89", "C -4.52 4.68 12.89", "C -4.23 5.34 14.23", "C -4.57 6.83 14.27", "C -4.14 7.47 15.59", "C -4.45 8.96 15.70", "C -4.01 9.54 17.05", "C -4.28 11.04 17.19", "C -3.86 11.59 18.55", "C -4.11 13.09 18.71", "C -3.69 13.63 20.08", "C -3.94 15.13 20.24", "C -3.51 15.67 21.61", "C -3.78 17.17 21.77", "C -3.36 17.73 23.12", "C -3.65 19.23 23.26", "C -3.26 19.82 24.62", "C -3.56 21.31 24.72", "C -3.23 21.92 26.08", "H -4.34 3.58 12.94", "H -5.58 4.84 12.60", "H -4.80 4.81 15.01", "H -3.16 5.19 14.47", "H -5.66 6.97 14.11", "H -4.09 7.35 13.42", "H -4.64 6.94 16.43", "H -3.06 7.31 15.73", "H -5.53 9.13 15.56", "H -3.94 9.50 14.88", "H -4.53 9.00 17.86", "H -2.93 9.35 17.20", "H -3.74 11.59 16.39", "H -5.35 11.24 17.03", "H -2.78 11.38 18.72", "H -4.40 11.05 19.35", "H -5.18 13.30 18.55", "H -3.57 13.64 17.92", "H -4.23 13.08 20.87", "H -2.61 13.42 20.24", "H -5.01 15.34 20.08", "H -3.40 15.68 19.45", "H -4.04 15.12 22.41", "H -2.44 15.47 21.76", "H -3.26 17.72 20.96", "H -4.86 17.36 21.61", "H -2.27 17.56 23.27", "H -3.87 17.18 23.93", "H -3.13 19.78 22.46", "H -4.73 19.40 23.09", "H -3.80 19.28 25.42", "H -2.18 19.64 24.80", "H -2.99 21.84 23.93", "H -4.63 21.48 24.48", "H -3.84 21.45 26.87", "H -3.42 23.00 26.10", "H -2.17 21.76 26.34", "H -0.15 5.06 11.65", "H 1.60 0.83 12.19"]}, "run_times": ["rev-vdW-DF2 relaxation of a molecule in VASP, with the learned potential PET-MAD-S choosing the steps, 2 runs (57 atoms): 377 to 434 s each on 32 vCPUs (AMD EPYC).", "single points of a molecule in VASP, in rev-vdW-DF2, optB88-vdW, BEEF-vdW (57 atoms): 462 s on 32 vCPUs (AMD EPYC).", "single points of a molecule in VASP, in r²SCAN+rVV10 (57 atoms): 810 s on 32 vCPUs (AMD EPYC).", "search over packings with the learned potential PET-MAD-S and D3, 12 runs (60 to 177 atoms): 531 to 2,251 s each on 32 vCPUs (AMD EPYC, Intel Xeon).", "rev-vdW-DF2 relaxation in VASP, with the learned potential PET-MAD-S choosing the steps, 13 runs (63 to 177 atoms): 548 to 2,426 s each on 32 vCPUs (AMD EPYC, Intel Xeon).", "rev-vdW-DF2 relaxation in VASP, with the learned potential PET-MAD-S choosing the steps, 4 runs (42 atoms): 776 to 1,481 s each on 16 vCPUs (AMD EPYC).", "single points in VASP, in rev-vdW-DF2, optB88-vdW, BEEF-vdW, 4 runs (63 to 177 atoms): 661 to 1,106 s each on 32 vCPUs (AMD EPYC, Intel Xeon).", "single points in VASP, in r²SCAN+rVV10, 6 runs (42 to 177 atoms): 932 to 2,424 s each on 32 vCPUs (AMD EPYC, Intel Xeon).", "single points in VASP, in rev-vdW-DF2, with spin, 3 runs (99 to 177 atoms): 626 to 906 s each on 32 vCPUs (AMD EPYC).", "single points in VASP, in rev-vdW-DF2, optB88-vdW, BEEF-vdW, 2 runs (42 atoms): 772 to 957 s each on 16 vCPUs (AMD EPYC).", "search over packings with the learned potential PET-MAD-S and D3, 6 runs (51 to 99 atoms): 182 to 907 s each on 16 vCPUs (AMD EPYC)."]}